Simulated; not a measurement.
{"property": "how strain changes a point defect's energies", "host": "bixbyite Y2O3", "formula": "Y2O3", "defect": "Sb on a site of Y", "symbol": "Sb_Y", "method": "Plane-wave PAW DFT in our DFT code, in a supercell of 160 sites with one k-point away from Γ, Gaussian smearing of 0.01 eV and no symmetry, at 0 K and without vibrations, dispersion or spin–orbit coupling. Each charge starts from its own lowest site, structure and spin, which a search of many sites, rebonded shapes and random moves had found in r²SCAN and HSE06, without strain. HSE06 relaxed the atoms to 0.005 eV/Å without strain, and to 0.01 at each strain of the series. DD-r²SCAN and r²SCAN each moved the atoms again, without strain. Each method has its own lattice and elastic constants, and its cutoff's middle is 510 eV in HSE06, 570 eV in DD-r²SCAN and 570 eV in r²SCAN. DD-r²SCAN is a dielectric-dependent global hybrid on r²SCAN, whose 26.7% of exact exchange is the inverse of r²SCAN's optical permittivity. Each relaxed cell was searched for lower electronic states. A strained one starts from the unstrained structure and magnetic order, so another form may come lower under strain. Dipoles come from the stress less the perfect supercell's, averaged over the defect's own symmetry. Charged formation energies have Kumagai and Oba's correction, with r²SCAN's static permittivity and its slope in the strain. Their dipoles take the band edge's own slope, in place of the program's estimated offset.", "known_error": "Against measurements, and as a share of their mean size, HSE06 missed the volumes of 12 dopants in Si, Ge, GaAs and diamond by 20% on average, the pressure shifts of 16 levels in Si, Ge, GaAs and InP by 19%, and the traceless dipoles of 6 defects in Si and diamond by 26%, with every clear sign right. Most of those levels' shifts are largely the band's own. No other host was checked, and so no oxide or nitride.", "definitions": "Strain and stress are positive in tension. The conventional cell's a lies along x and its b in the plane of x and y, and tensors are listed as xx, yy, zz, yz, xz and xy. The elastic dipole is minus the formation energy's slope in the strain, with the atoms' chemical potentials fixed. The relaxation volume is that energy's slope in the pressure, where 1 Å³ is 6.24 meV/GPa. It's the crystal's change of volume at a fixed number of sites. An atom's listed neighbours are only its nearest, and may leave out bonds that are over about a tenth longer. A charged defect's values depend on where its electrons go, and have the Fermi level tied to the valence band's top unless they name the conduction band. Where a strain splits either edge, dipoles and slopes take its mean, while the series takes the highest valence state and the lowest conduction one. Under biaxial strain the crystal is a film on the named plane with a free face, and under uniaxial stress a bar along the named direction with free sides, both by linear elasticity. Slopes are for the printed orientation under each equivalent plane or direction. The series takes at each sign the one that lowers the energy most, as if the defect could turn. Each charge is oriented and turned by itself, so the difference of two charges' printed slopes needn't be a level's. The values hold only for the printed form and its copies under the host's symmetry. Any form on an unlike site or along an unlike bond wasn't strained, though it can lie close in energy and have slopes of the other sign.", "notes": ["By the search it can also take the charge -4, at which it wasn't strained."], "host_crystal": {"space_group": "Ia-3", "a_b_c_Å": {"HSE06": [10.587, 10.587, 10.587], "DD-r²SCAN": [10.566, 10.566, 10.566], "r²SCAN": [10.609, 10.609, 10.609]}, "volume_per_atom_Å3": {"HSE06": 14.83, "DD-r²SCAN": 14.75, "r²SCAN": 14.93}, "bulk_modulus_GPa": {"HSE06": 149, "DD-r²SCAN": 156, "r²SCAN": 149}, "elastic_constants_in_HSE06_GPa": {"C11": 226, "C12": 110, "C44": 76}, "band_gap_eV": {"HSE06": 5.69, "DD-r²SCAN": 6.87, "r²SCAN": 4.67}, "gap_under_pressure_meV_per_GPa": {"HSE06": 28.9, "DD-r²SCAN": 29.2, "r²SCAN": 27.2}, "dipole_to_add_per_unit_charge_for_the_conduction_band_in_HSE06_eV": [4.3, 4.3, 4.3, 0.0, 0.0, 0.0]}, "states": [{"charge": 2, "net_spin_μB": 0, "structure_in_HSE06": {"point_group_within_0.1_Å": "-3", "in_words": "One Sb has 6 O at 2.02 Å, and lies on a site of Y, which in the perfect crystal has 6 neighbours at a mean 2.28 Å.", "nearest_atoms_Å": ["Sb 0.00 0.00 0.00", "O 1.27 1.33 0.83", "O 1.33 -0.83 -1.27", "O -1.27 -1.33 -0.83", "O 0.83 -1.27 1.33", "O -0.83 1.27 -1.33", "O -1.33 0.83 1.27"]}, "Bader_charges_and_volumes_in_HSE06": "Sb +3.03 e and 9.5 Å³; the perfect host's O -1.49 e and 16.2 Å³; the perfect host's Y +2.23 e and 12.8 Å³", "elastic_dipole_eV": {"HSE06": [-8.3, -8.3, -8.3, -1.1, -1.1, 1.1], "DD-r²SCAN": [-9.6, -9.6, -9.6, -1.0, -1.0, 1.0], "r²SCAN": [-8.2, -8.2, -8.2, -0.9, -0.9, 0.9]}, "relaxation_volume_Å3": {"HSE06": -8.9, "DD-r²SCAN": -9.8, "r²SCAN": -8.8}, "relaxation_volume_with_the_Fermi_level_at_the_conduction_band_Å3": {"HSE06": 0.4, "DD-r²SCAN": -0.5, "r²SCAN": -0.1}, "slopes_of_the_formation_energy": {"meV_per_%_of_biaxial_strain": {"(0 0 1), (0 1 0), (1 0 0)": {"HSE06": 84, "DD-r²SCAN": 96, "r²SCAN": 81}}, "meV_per_%_of_strain_under_uniaxial_stress": {"[1 1 0], [1 0 -1], [0 1 -1]": {"HSE06": 21, "DD-r²SCAN": 27, "r²SCAN": 22}, "[1 -1 0], [1 0 1], [0 1 1]": {"HSE06": 47, "DD-r²SCAN": 50, "r²SCAN": 43}}}}, {"charge": 0, "net_spin_μB": 0, "structure_in_HSE06": {"point_group_within_0.1_Å": "3", "in_words": "One Sb has 3 O at 2.12 Å and 3 O at 2.52 to 2.53 Å, and lies on a site of Y, which in the perfect crystal has 6 neighbours at a mean 2.28 Å.", "nearest_atoms_Å": ["Sb 0.00 0.00 0.00", "O 0.89 1.31 1.41", "O -1.41 -0.89 1.31", "O -1.31 1.41 -0.89", "O -1.27 -1.47 -1.62", "O 1.47 -1.61 1.27", "O 1.62 1.27 -1.47"]}, "Bader_charges_and_volumes_in_HSE06": "Sb +1.96 e and 17.4 Å³", "elastic_dipole_eV": {"HSE06": [2.3, 2.3, 2.3, 0.1, -0.1, -0.1], "DD-r²SCAN": [2.1, 2.1, 2.1, 0.0, 0.0, 0.0], "r²SCAN": [2.1, 2.1, 2.1, 0.1, -0.1, -0.1]}, "relaxation_volume_Å3": {"HSE06": 2.4, "DD-r²SCAN": 2.1, "r²SCAN": 2.2}, "slopes_of_the_formation_energy": {"meV_per_%_of_biaxial_strain": {"(0 0 1), (0 1 0), (1 0 0)": {"HSE06": -23, "DD-r²SCAN": -21, "r²SCAN": -21}}, "meV_per_%_of_strain_under_uniaxial_stress": {"[1 1 0], [1 0 1], [0 1 -1]": {"HSE06": -8, "DD-r²SCAN": -9, "r²SCAN": -7}, "[1 -1 0], [1 0 -1], [0 1 1]": {"HSE06": -11, "DD-r²SCAN": -8, "r²SCAN": -9}}}}, {"charge": -2, "net_spin_μB": 0, "structure_in_HSE06": {"point_group_within_0.1_Å": "1", "in_words": "One Sb has 2 O at 2.10 to 2.13 Å, and lies 0.78 Å from a site of Y, which in the perfect crystal has 6 neighbours at a mean 2.28 Å. The host's other largest moves are O by 0.48 Å, O by 0.44 Å and O by 0.36 Å.", "nearest_atoms_Å": ["Sb 0.00 0.00 0.00", "O 1.17 1.65 -0.56", "O 1.15 -0.84 1.57", "O -1.64 -1.60 -1.09", "O -1.94 -1.14 2.19", "O -1.57 2.26 2.04"]}, "Bader_charges_and_volumes_in_HSE06": "Sb +0.74 e and 26.6 Å³", "elastic_dipole_eV": {"HSE06": [14.4, 12.7, 13.5, 1.9, -0.7, 1.0], "DD-r²SCAN": [14.9, 12.9, 13.8, 2.2, -0.6, 1.0], "r²SCAN": [14.1, 12.5, 13.3, 2.0, -0.7, 1.0]}, "relaxation_volume_Å3": {"HSE06": 14.6, "DD-r²SCAN": 14.2, "r²SCAN": 14.3}, "relaxation_volume_with_the_Fermi_level_at_the_conduction_band_Å3": {"HSE06": 5.3, "DD-r²SCAN": 4.9, "r²SCAN": 5.6}, "slopes_of_the_formation_energy": {"meV_per_%_of_biaxial_strain": {"(0 0 1)": {"HSE06": -139, "DD-r²SCAN": -141, "r²SCAN": -132}, "(0 1 0)": {"HSE06": -155, "DD-r²SCAN": -158, "r²SCAN": -149}, "(1 0 0)": {"HSE06": -121, "DD-r²SCAN": -118, "r²SCAN": -116}}, "meV_per_%_of_strain_under_uniaxial_stress": {"[1 1 0]": {"HSE06": -68, "DD-r²SCAN": -69, "r²SCAN": -65}, "[1 -1 0]": {"HSE06": -44, "DD-r²SCAN": -44, "r²SCAN": -41}, "[1 0 -1], [0 1 1]": {"HSE06": -71, "DD-r²SCAN": -72, "r²SCAN": -69}, "[1 0 1]": {"HSE06": -54, "DD-r²SCAN": -56, "r²SCAN": -52}, "[0 1 -1]": {"HSE06": -26, "DD-r²SCAN": -21, "r²SCAN": -23}}}}], "levels": [{"transition": "(+2/0)", "above_the_valence_band_eV": {"HSE06": 3.18, "DD-r²SCAN": 4.03, "r²SCAN": 2.41}, "growth_of_its_distance_from_the_valence_band_meV_per_GPa": {"HSE06": 35, "DD-r²SCAN": 37, "r²SCAN": 34}, "growth_of_its_distance_from_the_conduction_band_meV_per_GPa": {"HSE06": -6, "DD-r²SCAN": -8, "r²SCAN": -7}}, {"transition": "(0/-2)", "notes": ["These charges' lowest forms are different centres, on unlike sites. So this level and its shifts hold only if the defect can move from one to the other."], "above_the_valence_band_eV": {"HSE06": 4.5, "DD-r²SCAN": 5.23, "r²SCAN": 3.73}, "growth_of_its_distance_from_the_valence_band_meV_per_GPa": {"HSE06": 38, "DD-r²SCAN": 38, "r²SCAN": 38}, "growth_of_its_distance_from_the_conduction_band_meV_per_GPa": {"HSE06": -9, "DD-r²SCAN": -9, "r²SCAN": -11}}], "agreement_of_the_methods": "Each of the defect's volumes and slopes has 3 methods. Of the 22 that aren't close to zero, they agree on every sign, and their range is a median 11% of the largest size. They agree on the order of the charges' volumes. With r²SCAN in VASP at 600 eV, on the same lattice, elastic constants and k-points, the relaxation volume of the charge 0 is 2.1 Å³ against 2.2, which differs by 1% of the host's volume per atom. Its dipole's components change by up to 0.1 eV and its principal values by 0.1, of at most 2.2.", "series_in_HSE06": {"hydrostatic_pressure": {"volume_change_%": [-1.5, 0.0, 1.5], "pressure_GPa": [2.31, 0.0, -2.16], "band_gap_eV": [5.75, 5.685, 5.621], "charge_+2": {"change_in_formation_energy_meV": [-126, 0, 118], "the_same_at_the_conduction_band_meV": [3, 0, -11], "mean_distance_from_Sb_to_its_6_nearest_O_Å": [2.013, 2.02, 2.027]}, "charge_0": {"change_in_formation_energy_meV": [32, 0, -37], "mean_distance_from_Sb_to_its_3_nearest_O_Å": [2.121, 2.12, 2.118]}, "charge_-2": {"change_in_formation_energy_meV": [201, 0, -202], "mean_distance_from_Sb_to_its_2_nearest_O_Å": [2.108, 2.114, 2.119]}, "(+2/0)_above_the_valence_band_eV": [3.256, 3.177, 3.1], "(0/-2)_between_different_centres_above_the_valence_band_eV": [4.582, 4.497, 4.415]}, "biaxial_strain_on_(0 0 1)_unless_another_is_named": {"strain_%": [-2.0, -1.0, 0.0, 1.0, 2.0], "stress_GPa": [-4.82, -2.34, 0.0, 2.22, 4.31], "volume_change_per_unit_strain": 1.02, "band_gap_eV": [5.732, 5.714, 5.685, 5.617, 5.537], "rise_of_the_valence_top_beyond_its_mean_slope_meV": [33, 13, 0, 23, 56], "charge_+2": {"change_in_formation_energy_meV": [-104, -58, 0, 127, 270], "the_same_at_the_conduction_band_meV": [-11, -1, 0, -10, -26], "mean_distance_from_Sb_to_its_6_nearest_O_Å": [2.011, 2.015, 2.02, 2.025, 2.03]}, "charge_0": {"change_in_formation_energy_meV": [29, 19, 0, -27, -63], "mean_distance_from_Sb_to_its_3_nearest_O_Å": [2.12, 2.121, 2.12, 2.119, 2.117]}, "charge_-2": {"plane": ["(1 0 0)", "(1 0 0)", null, "(0 1 0)", "(0 1 0)"], "change_in_formation_energy_meV": [166, 91, 0, -205, -440], "mean_distance_from_Sb_to_its_2_nearest_O_Å": [2.093, 2.102, 2.114, 2.113, 2.111]}, "(+2/0)_above_the_valence_band_eV": [3.244, 3.216, 3.177, 3.1, 3.011], "(0/-2)_between_different_centres_above_the_valence_band_eV": [4.566, 4.533, 4.497, 4.409, 4.309]}, "uniaxial_stress_along_[1 1 0]_unless_another_is_named": {"strain_%": [-1.0, 0.0, 1.0], "stress_GPa": [-1.86, 0.0, 1.8], "volume_change_per_unit_strain": 0.41, "band_gap_eV": [5.696, 5.685, 5.658], "rise_of_the_valence_top_beyond_its_mean_slope_meV": [5, 0, 8], "charge_+2": {"direction": ["[1 -1 0]", null, "[1 1 0]"], "change_in_formation_energy_meV": [-35, 0, 36], "the_same_at_the_conduction_band_meV": [-14, 0, -19], "mean_distance_from_Sb_to_its_6_nearest_O_Å": [2.019, 2.02, 2.022]}, "charge_0": {"direction": ["[1 1 0]", null, "[1 -1 0]"], "change_in_formation_energy_meV": [6, 0, -14], "mean_distance_from_Sb_to_its_3_nearest_O_Å": [2.12, 2.12, 2.119]}, "charge_-2": {"direction": ["[0 1 -1]", null, "[1 0 -1]"], "change_in_formation_energy_meV": [12, 0, -88], "mean_distance_from_Sb_to_its_2_nearest_O_Å": [2.103, 2.114, 2.113]}, "(+2/0)_above_the_valence_band_eV": [3.198, 3.177, 3.152], "(0/-2)_between_different_centres_above_the_valence_band_eV": [4.501, 4.497, 4.46]}}, "run_times": ["HSE06 relaxation and search for lower states of the perfect supercell, in our DFT code (160 atoms): 39 s on one H200.", "HSE06 relaxation and search for lower states, in our DFT code, 3 runs (160 atoms): 40 to 49 s each on one H100.", "HSE06 relaxations and searches for lower states under strain of the perfect supercell, in our DFT code, 5 runs (160 atoms): 63 to 134 s each on one H200.", "HSE06 relaxations and searches for lower states under strain, in our DFT code, 3 runs (160 atoms): 271 to 325 s each on one H100.", "HSE06 relaxations and searches for lower states under strain of the perfect supercell, in our DFT code, 3 runs (160 atoms): 72 to 123 s each on one H100.", "DD-r²SCAN relaxation and search for lower states of the perfect supercell, in our DFT code (160 atoms): 51 s on one H200.", "DD-r²SCAN relaxation and search for lower states, in our DFT code, 3 runs (160 atoms): 61 to 64 s each on one H100.", "r²SCAN relaxation and search for lower states of the perfect supercell, in our DFT code (160 atoms): 117 s on 16 vCPUs (AMD EPYC).", "r²SCAN relaxation and search for lower states, in our DFT code, 3 runs (160 atoms): 206 to 433 s each on 16 vCPUs (Intel Xeon)."]}